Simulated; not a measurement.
{"subject": "Diffusion of Cu along the Σ3 (112)[1-10] symmetric tilt boundary of Rh (fcc)", "series": ["Solutes and the host's own atoms diffusing along the Σ3 (112)[1-10] symmetric tilt boundary of Rh (fcc), in which the moving element changes", "Diffusion of Cu along grain boundaries of Rh (fcc), in which the boundary changes", "Diffusion of Cu along the Σ3 (112)[1-10] symmetric tilt boundary of metals, in which the host changes"], "method": "Plane-wave PAW r²SCAN, at a cutoff of 450 eV, with no spin–orbit coupling, zero-point energy, tunnelling or entropy. The periodic cell has 128 sites and one defect, 8.5 Å from its images. Its size is fixed, as are the atoms at its second boundary, 12.6 Å away. The perfect crystal's cell has 108 sites, and meshes that are about as dense. A learned potential proposed the defect's forms and the hops between them, some of several atoms at once, within about 4.5 Å of the boundary. An optimiser of ours then relaxed on r²SCAN's forces the forms that might be lowest, and the forms and saddles of the lowest routes, aiming at 0.03 eV/Å, on 5 k-points and with a Gaussian smearing of 0.25 eV. Those runs had no spin. It passed by those of the host's hops that the potential, corrected by the case's DFT results, put about 0.3 eV or more under their route's top. Hops in which atoms pass from site to site in a ring round the cell were left out. Each relaxed hop was traced from end to end, in steps that move no atom by more than about 1 Å, so a short one may have no points but its ends and its top. No frequencies were calculated. Each energy is a single point on 33 k-points, with a search for lower electronic states, extrapolated from a smearing of 0.15 eV. There the program solves a few k-points and interpolates to the rest, and the search's trials take a coarser mesh. The other methods are such single points on r²SCAN's deciding structures, on 33 k-points, scaled to their own volume of Rh: PBEsol (360 eV, lengths × 0.9943) and RPBE (360 eV, lengths × 1.0142). Lengths, charges and moments are r²SCAN's. A route is a chain of hops that carries Cu on without end, at least partly along the named direction, and its migration barrier is its highest point over that defect's lowest form. A guest and its vacancy or extra atom travel together, within about half the cell's width, so routes on which they part are left out. Each activation energy counts from the lowest state in its own cell, so where the boundary binds the mover it can have a higher one than the crystal and still carry more. An activation energy adds the cost of forming that defect from the lowest state of Cu in the same cell, with the host's atoms taken from or given to the perfect crystal.", "known_errors": "In random cases without a gap, a second search, twice as hard and on another potential, changed the easiest direction's value by 0.03 eV on average (2% of the mean value), and by over 0.1 eV in 4 of 32, and the other direction's by 0.02 eV on average (1% of the mean value), and by over 0.1 eV in 3 of 32. In tests, mostly of metals' grain boundaries, a new search in a cell of about twice the area changed the easiest direction's value by 0.15 eV on average (8% of the mean value), and by over 0.1 eV in 7 of 12, and the other direction's by 0.13 eV on average (6% of the mean value), and by over 0.1 eV in 3 of 11. One ordered boundary or interface at 0 K isn't a real one, which is more disordered and has many routes.", "lab_check": "This sort missed its lab check, of activation energies in metals. Differences between guests in one metal were off by 0.41 eV, or 148% of their measured size. Differences between metals' self-diffusion were off by 0.50 eV, or 54% of their measured size. Most guests' measurements are of the triple product, which includes segregation, and were compared with the route's top over the guest in the perfect crystal. The median of three of our higher-energy boundaries stood for a polycrystal. Each was taken in its easiest direction, though a real polycrystal needs the harder ones too.", "clean_boundary": {"method": "r²SCAN", "crystal": "fcc", "sigma": 3, "disorientation_deg": 60.0, "energy_J_m2": 0.969, "excess_volume_A": 0.21, "work_of_separation_J_m2": 4.25, "roomiest_hole_radius_A": 2.03, "roomiest_hole_radius_in_the_bulk_A": 1.9, "repeat_in_coincidence_cells": 1, "found_by": "A search of 2,551 trials on interatomic potentials, ranked by the learned PET-MAD, varied the grains' slide, the boundary's number of atoms and its repeat, at the crystal's composition. r²SCAN relaxed the lowest candidates, and this is the lowest of those that ended soundly, or the simplest that ties with it."}, "in_the_perfect_crystal": [{"defect": "Cu on a site", "searched": {"PET-MAD": {"starts": 5, "forms": 1}, "r²SCAN": {"forms": 1}}, "forms": [{"form": "A", "Cu": {"neighbours_A": {"Rh": [2.68, 2.68, 2.68, 2.68, 2.68, 2.68, 2.68, 2.68, 2.68, 2.68, 2.68, 2.68]}, "next_atom_beyond_those_A": 3.79, "Voronoi_volume_A3": 13.6, "from_the_nearest_Rh_site_A": 0.0, "Bader_charge_e": 0.24}, "over_the_lowest_form_eV": {"r²SCAN": 0.0}}], "lowest_form_over_the_lowest_state_of_Cu_here_eV": {"r²SCAN": 0.0, "PBEsol": 0.0, "RPBE": 0.0}}, {"defect": "Cu in place of Rh, with one Rh vacancy", "searched": {"PET-MAD": {"starts": 20, "forms": 4, "paths": 6}, "r²SCAN": {"forms": 4, "paths": 2}}, "forms": [{"form": "A", "Cu": {"neighbours_A": {"Rh": [2.67, 2.67, 2.68, 2.68, 2.68, 2.68, 2.68, 2.68, 2.69, 2.69, 2.7, 2.7]}, "next_atom_beyond_those_A": 3.79, "Voronoi_volume_A3": 13.6, "from_the_nearest_Rh_site_A": 0.01, "Bader_charge_e": 0.23}, "emptiest_Rh_site_before_it_was_emptied": {"neighbours_A": {"Rh": [2.69, 2.69, 2.69, 2.69, 2.69, 2.69, 2.69, 2.69, 2.69, 2.69, 2.69, 2.69]}, "next_atom_beyond_those_A": 3.8, "Voronoi_volume_A3": 13.7}, "nearest_atom_to_that_site_now_A": 2.64, "Cu_to_that_A": 4.65, "over_the_lowest_form_eV": {"r²SCAN": 0.0}}, {"form": "B", "Cu": {"neighbours_A": {"Rh": [2.67, 2.67, 2.68, 2.68, 2.68, 2.68, 2.68, 2.68, 2.68, 2.68, 2.7, 2.72]}, "next_atom_beyond_those_A": 3.79, "Voronoi_volume_A3": 13.7, "from_the_nearest_Rh_site_A": 0.01, "Bader_charge_e": 0.25}, "emptiest_Rh_site_before_it_was_emptied": {"neighbours_A": {"Rh": [2.69, 2.69, 2.69, 2.69, 2.69, 2.69, 2.69, 2.69, 2.69, 2.69, 2.69, 2.69]}, "next_atom_beyond_those_A": 3.8, "Voronoi_volume_A3": 13.7}, "nearest_atom_to_that_site_now_A": 2.64, "Cu_to_that_A": 5.37, "over_the_lowest_form_eV": {"r²SCAN": 0.02}}, {"form": "C", "Cu": {"neighbours_A": {"Rh": [2.64, 2.64, 2.64, 2.64, 2.67, 2.67, 2.7, 2.7, 2.7, 2.7, 2.73]}, "next_atom_beyond_those_A": 3.72, "Voronoi_volume_A3": 14.6, "from_the_nearest_Rh_site_A": 0.05, "Bader_charge_e": 0.23}, "emptiest_Rh_site_before_it_was_emptied": {"neighbours_A": {"Rh": [2.69, 2.69, 2.69, 2.69, 2.69, 2.69, 2.69, 2.69, 2.69, 2.69, 2.69, 2.69]}, "next_atom_beyond_those_A": 3.8, "Voronoi_volume_A3": 13.7}, "nearest_atom_to_that_site_now_A": 2.64, "Cu_to_that_A": 2.64, "over_the_lowest_form_eV": {"r²SCAN": 0.03}}, {"form": "D", "Cu": {"neighbours_A": {"Rh": [2.67, 2.67, 2.67, 2.67, 2.68, 2.68, 2.68, 2.68, 2.69, 2.69, 2.69, 2.69]}, "next_atom_beyond_those_A": 3.78, "Voronoi_volume_A3": 13.6, "from_the_nearest_Rh_site_A": 0.01, "Bader_charge_e": 0.23}, "emptiest_Rh_site_before_it_was_emptied": {"neighbours_A": {"Rh": [2.69, 2.69, 2.69, 2.69, 2.69, 2.69, 2.69, 2.69, 2.69, 2.69, 2.69, 2.69]}, "next_atom_beyond_those_A": 3.8, "Voronoi_volume_A3": 13.7}, "nearest_atom_to_that_site_now_A": 2.64, "Cu_to_that_A": 3.79, "over_the_lowest_form_eV": {"r²SCAN": 0.09}}], "lowest_form_over_the_lowest_state_of_Cu_here_eV": {"r²SCAN": 1.79, "PBEsol": 2.02, "RPBE": 1.67}, "main_hops": [{"hop": 1, "between_forms": ["C", "C"], "atoms_that_move_A": [["Cu", 2.58]], "Cu_at_the_top": {"neighbours_A": {"Rh": [2.41, 2.41, 2.41, 2.42]}, "next_atom_beyond_those_A": 2.93, "Voronoi_volume_A3": 16.9, "Bader_charge_e": 0.28}, "top_over_its_two_ends_eV": {"r²SCAN": [0.89, 0.89]}, "top_over_the_lowest_form_eV": {"r²SCAN": 0.92}}, {"hop": 2, "between_forms": ["C", "C"], "atoms_that_move_A": [["Rh", 2.62]], "Rh_at_the_top": {"neighbours_A": {"Cu": [2.42], "Rh": [2.43, 2.47, 2.5, 2.83, 2.83, 2.99, 2.99]}, "next_atom_beyond_those_A": 3.45, "Voronoi_volume_A3": 17.1, "Bader_charge_e": 0.04}, "top_over_its_two_ends_eV": {"r²SCAN": [1.63, 1.63]}, "top_over_the_lowest_form_eV": {"r²SCAN": 1.65}}], "lowest_route_in_any_direction": {"hops_in_a_repeat": 4, "repeat_A": 2.69, "highest_hop": 2, "migration_barrier_eV": {"r²SCAN": 1.65, "PBEsol": 1.76, "RPBE": 1.54}}}, {"defect": "Cu as an interstitial, or on a site beside an interstitial Rh atom", "not_calculated": "The learned potential put this defect's forms, and any routes that it found, over 1 eV above another's."}], "at_the_boundary": [{"defect": "Cu on a site", "searched": {"PET-MAD": {"starts": 22, "forms": 6}, "r²SCAN": {"forms": 6}}, "forms": [{"form": "A", "Cu": {"height_A": 1.38, "neighbours_A": {"Rh": [2.57, 2.57, 2.63, 2.63, 2.63, 2.63, 2.64, 2.65, 2.65, 2.7, 2.71]}, "next_atom_beyond_those_A": 3.66, "Voronoi_volume_A3": 13.6, "from_the_nearest_Rh_site_A": 0.03, "Bader_charge_e": 0.2}, "over_the_lowest_form_eV": {"r²SCAN": 0.0}}, {"form": "B", "Cu": {"height_A": 0.53, "neighbours_A": {"Rh": [2.56, 2.56, 2.63, 2.63, 2.65, 2.65, 2.68, 2.69, 2.69, 2.73]}, "next_atom_beyond_those_A": 3.45, "Voronoi_volume_A3": 14.5, "from_the_nearest_Rh_site_A": 0.01, "Bader_charge_e": 0.22}, "over_the_lowest_form_eV": {"r²SCAN": 0.06}}, {"form": "C", "Cu": {"height_A": 1.96, "neighbours_A": {"Rh": [2.65, 2.66, 2.66, 2.68, 2.68, 2.69, 2.69, 2.72, 2.73, 2.73, 2.77]}, "next_atom_beyond_those_A": 3.71, "Voronoi_volume_A3": 14.7, "from_the_nearest_Rh_site_A": 0.01, "Bader_charge_e": 0.23}, "over_the_lowest_form_eV": {"r²SCAN": 0.09}}], "lowest_form_over_the_lowest_state_of_Cu_here_eV": {"r²SCAN": 0.0, "PBEsol": 0.0, "RPBE": 0.0}}, {"defect": "Cu in place of Rh, with one Rh vacancy", "searched": {"PET-MAD": {"starts": 148, "forms": 126, "paths": 326}, "r²SCAN": {"forms": 30, "paths": 19, "further_tops_looked_at": 6}}, "forms": [{"form": "A", "Cu": {"height_A": 3.66, "neighbours_A": {"Rh": [2.6, 2.62, 2.64, 2.64, 2.64, 2.65, 2.65, 2.7, 2.71, 2.72, 2.72, 2.85]}, "next_atom_beyond_those_A": 3.69, "Voronoi_volume_A3": 13.6, "from_the_nearest_Rh_site_A": 0.02, "Bader_charge_e": 0.23}, "emptiest_Rh_site_before_it_was_emptied": {"height_A": 1.35, "neighbours_A": {"Rh": [2.59, 2.59, 2.64, 2.64, 2.64, 2.66, 2.66, 2.67, 2.67, 2.69, 2.69]}, "next_atom_beyond_those_A": 3.71, "Voronoi_volume_A3": 13.8}, "nearest_atom_to_that_site_now_A": 2.46, "Cu_to_that_A": 4.65, "over_the_lowest_form_eV": {"r²SCAN": 0.0}}, {"form": "B", "Cu": {"height_A": 1.4, "neighbours_A": {"Rh": [2.55, 2.56, 2.61, 2.61, 2.62, 2.63, 2.64, 2.65, 2.66, 2.7, 2.74]}, "next_atom_beyond_those_A": 3.65, "Voronoi_volume_A3": 13.5, "from_the_nearest_Rh_site_A": 0.06, "Bader_charge_e": 0.2}, "emptiest_Rh_site_before_it_was_emptied": {"height_A": 3.65, "neighbours_A": {"Rh": [2.66, 2.66, 2.66, 2.66, 2.67, 2.67, 2.67, 2.69, 2.69, 2.71, 2.71, 2.77]}, "next_atom_beyond_those_A": 3.73, "Voronoi_volume_A3": 13.7}, "nearest_atom_to_that_site_now_A": 2.54, "Cu_to_that_A": 4.62, "over_the_lowest_form_eV": {"r²SCAN": 0.03}}, {"form": "C", "Cu": {"height_A": 1.91, "neighbours_A": {"Rh": [2.65, 2.67, 2.67, 2.68, 2.68, 2.71, 2.71, 2.71, 2.74, 2.75, 2.83]}, "next_atom_beyond_those_A": 3.58, "Voronoi_volume_A3": 15.0, "from_the_nearest_Rh_site_A": 0.08, "Bader_charge_e": 0.24}, "emptiest_Rh_site_before_it_was_emptied": {"height_A": 1.35, "neighbours_A": {"Rh": [2.59, 2.59, 2.64, 2.64, 2.64, 2.66, 2.66, 2.67, 2.67, 2.69, 2.69]}, "next_atom_beyond_those_A": 3.71, "Voronoi_volume_A3": 13.8}, "nearest_atom_to_that_site_now_A": 2.48, "Cu_to_that_A": 4.54, "over_the_lowest_form_eV": {"r²SCAN": 0.07}}, {"form": "D", "Cu": {"height_A": 0.45, "neighbours_A": {"Rh": [2.51, 2.61, 2.63, 2.65, 2.67, 2.67, 2.72, 2.73, 2.74]}, "next_atom_beyond_those_A": 3.23, "Voronoi_volume_A3": 15.9, "from_the_nearest_Rh_site_A": 0.14, "Bader_charge_e": 0.21}, "emptiest_Rh_site_before_it_was_emptied": {"height_A": 1.35, "neighbours_A": {"Rh": [2.59, 2.59, 2.64, 2.64, 2.64, 2.66, 2.66, 2.67, 2.67, 2.69, 2.69]}, "next_atom_beyond_those_A": 3.71, "Voronoi_volume_A3": 13.8}, "nearest_atom_to_that_site_now_A": 2.45, "Cu_to_that_A": 2.45, "over_the_lowest_form_eV": {"r²SCAN": 0.12}}, {"form": "E", "Cu": {"height_A": 1.97, "neighbours_A": {"Rh": [2.66, 2.66, 2.66, 2.67, 2.67, 2.67, 2.69, 2.69, 2.71, 2.71, 2.73]}, "next_atom_beyond_those_A": 3.77, "Voronoi_volume_A3": 14.4, "from_the_nearest_Rh_site_A": 0.05, "Bader_charge_e": 0.22}, "emptiest_Rh_site_before_it_was_emptied": {"height_A": 1.35, "neighbours_A": {"Rh": [2.59, 2.59, 2.64, 2.64, 2.64, 2.66, 2.66, 2.67, 2.67, 2.69, 2.69]}, "next_atom_beyond_those_A": 3.71, "Voronoi_volume_A3": 13.8}, "nearest_atom_to_that_site_now_A": 2.46, "Cu_to_that_A": 3.75, "over_the_lowest_form_eV": {"r²SCAN": 0.13}}, {"form": "F", "Cu": {"height_A": 1.3, "neighbours_A": {"Rh": [2.53, 2.61, 2.62, 2.64, 2.64, 2.64, 2.65, 2.69, 2.7, 2.74]}, "next_atom_beyond_those_A": 3.7, "Voronoi_volume_A3": 15.3, "from_the_nearest_Rh_site_A": 0.09, "Bader_charge_e": 0.21}, "emptiest_Rh_site_before_it_was_emptied": {"height_A": 0.53, "neighbours_A": {"Rh": [2.59, 2.59, 2.64, 2.64, 2.65, 2.65, 2.66, 2.69, 2.69, 2.72]}, "next_atom_beyond_those_A": 3.46, "Voronoi_volume_A3": 14.6}, "nearest_atom_to_that_site_now_A": 2.5, "Cu_to_that_A": 2.5, "over_the_lowest_form_eV": {"r²SCAN": 0.13}}, {"form": "G", "Cu": {"height_A": 0.54, "neighbours_A": {"Rh": [2.52, 2.55, 2.59, 2.61, 2.62, 2.63, 2.66, 2.71, 2.72]}, "next_atom_beyond_those_A": 3.4, "Voronoi_volume_A3": 15.2, "from_the_nearest_Rh_site_A": 0.04, "Bader_charge_e": 0.19}, "emptiest_Rh_site_before_it_was_emptied": {"height_A": 0.53, "neighbours_A": {"Rh": [2.59, 2.59, 2.64, 2.64, 2.65, 2.65, 2.66, 2.69, 2.69, 2.72]}, "next_atom_beyond_those_A": 3.46, "Voronoi_volume_A3": 14.6}, "nearest_atom_to_that_site_now_A": 2.5, "Cu_to_that_A": 2.68, "over_the_lowest_form_eV": {"r²SCAN": 0.19}}, {"form": "H", "Cu": {"height_A": 1.93, "neighbours_A": {"Rh": [2.64, 2.66, 2.67, 2.68, 2.68, 2.69, 2.7, 2.71, 2.74, 2.74, 2.76]}, "next_atom_beyond_those_A": 3.64, "Voronoi_volume_A3": 14.8, "from_the_nearest_Rh_site_A": 0.04, "Bader_charge_e": 0.23}, "emptiest_Rh_site_before_it_was_emptied": {"height_A": 0.53, "neighbours_A": {"Rh": [2.59, 2.59, 2.64, 2.64, 2.65, 2.65, 2.66, 2.69, 2.69, 2.72]}, "next_atom_beyond_those_A": 3.46, "Voronoi_volume_A3": 14.6}, "nearest_atom_to_that_site_now_A": 2.49, "Cu_to_that_A": 3.8, "over_the_lowest_form_eV": {"r²SCAN": 0.2}}, {"form": "I", "Cu": {"height_A": 1.96, "neighbours_A": {"Rh": [2.65, 2.66, 2.66, 2.67, 2.68, 2.7, 2.71, 2.73, 2.73, 2.76]}, "next_atom_beyond_those_A": 3.69, "Voronoi_volume_A3": 16.2, "from_the_nearest_Rh_site_A": 0.02, "Bader_charge_e": 0.23}, "emptiest_Rh_site_before_it_was_emptied": {"height_A": 1.97, "neighbours_A": {"Rh": [2.66, 2.67, 2.67, 2.69, 2.69, 2.69, 2.69, 2.72, 2.72, 2.72, 2.77]}, "next_atom_beyond_those_A": 3.74, "Voronoi_volume_A3": 14.8}, "nearest_atom_to_that_site_now_A": 2.64, "Cu_to_that_A": 2.67, "over_the_lowest_form_eV": {"r²SCAN": 0.33}}], "lowest_form_over_the_lowest_state_of_Cu_here_eV": {"r²SCAN": 1.52, "PBEsol": 1.71, "RPBE": 1.41}, "main_hops": [{"hop": 1, "between_forms": ["D", "F"], "atoms_that_move_A": [["Cu", 2.37]], "Cu_at_the_top": {"height_A": 0.31, "neighbours_A": {"Rh": [2.38, 2.45, 2.54, 2.64, 2.74, 2.99]}, "next_atom_beyond_those_A": 3.1, "Voronoi_volume_A3": 17.5, "Bader_charge_e": 0.26}, "top_over_its_two_ends_eV": {"r²SCAN": [0.57, 0.56]}, "top_over_the_lowest_form_eV": {"r²SCAN": 0.7}}, {"hop": 2, "between_forms": ["I", "I"], "atoms_that_move_A": [["Cu", 2.65]], "Cu_at_the_top": {"height_A": 1.41, "neighbours_A": {"Rh": [2.47, 2.49, 2.64, 2.64, 2.68, 2.69, 2.83, 2.84]}, "next_atom_beyond_those_A": 3.53, "Voronoi_volume_A3": 17.8, "Bader_charge_e": 0.26}, "top_over_its_two_ends_eV": {"r²SCAN": [0.4, 0.4]}, "top_over_the_lowest_form_eV": {"r²SCAN": 0.73}}, {"hop": 3, "between_forms": ["I", "H"], "atoms_that_move_A": [["Rh", 2.72]], "Rh_at_the_top": {"height_A": 0.28, "neighbours_A": {"Rh": [2.53, 2.56, 2.59, 2.63, 2.64, 2.75, 2.89, 3.01]}, "next_atom_beyond_those_A": 3.23, "Voronoi_volume_A3": 17.7, "Bader_charge_e": 0.04}, "top_over_its_two_ends_eV": {"r²SCAN": [0.55, 0.68]}, "top_over_the_lowest_form_eV": {"r²SCAN": 0.89}}, {"hop": 4, "between_forms": ["one that isn't listed", "E"], "atoms_that_move_A": [["Rh", 2.46]], "Rh_at_the_top": {"height_A": 0.53, "neighbours_A": {"Rh": [2.44, 2.51, 2.58, 2.66, 2.71, 2.9, 3.02], "Cu": [2.69]}, "next_atom_beyond_those_A": 3.16, "Voronoi_volume_A3": 17.0, "Bader_charge_e": 0.02}, "top_over_the_lowest_form_eV": {"r²SCAN": 0.92}}, {"hop": 5, "between_forms": ["E", "H"], "atoms_that_move_A": [["Rh", 2.44]], "Rh_at_the_top": {"height_A": 0.41, "neighbours_A": {"Rh": [2.45, 2.52, 2.56, 2.56, 2.68, 2.74, 2.98], "Cu": [3.06]}, "next_atom_beyond_those_A": 3.27, "Voronoi_volume_A3": 17.2, "Bader_charge_e": 0.04}, "top_over_its_two_ends_eV": {"r²SCAN": [0.79, 0.73]}, "top_over_the_lowest_form_eV": {"r²SCAN": 0.93}}, {"hop": 6, "between_forms": ["D", "G"], "atoms_that_move_A": [["Rh", 2.41]], "Rh_at_the_top": {"height_A": 0.2, "neighbours_A": {"Cu": [2.37], "Rh": [2.55, 2.57, 2.67, 2.72, 2.9, 3.06]}, "next_atom_beyond_those_A": 3.08, "Voronoi_volume_A3": 17.4, "Bader_charge_e": 0.0}, "top_over_its_two_ends_eV": {"r²SCAN": [0.88, 0.81]}, "top_over_the_lowest_form_eV": {"r²SCAN": 1.0}}], "lowest_route_along_[1-10]": {"hops_in_a_repeat": 7, "repeat_A": {"[1-10]": 2.69, "[11-1]": 0.0}, "highest_hop": 5, "migration_barrier_eV": {"r²SCAN": 0.93, "PBEsol": 0.99, "RPBE": 0.82}}, "lowest_route_along_[11-1]": {"hops_in_a_repeat": 12, "repeat_A": {"[1-10]": 0.0, "[11-1]": 6.58}, "highest_hop": 6, "migration_barrier_eV": {"r²SCAN": 1.0, "PBEsol": 0.98, "RPBE": 0.9}}}, {"defect": "Cu as an interstitial, or on a site beside an interstitial Rh atom", "searched": {"PET-MAD": {"starts": 140, "forms": 30, "paths": 726}, "r²SCAN": {"forms": 5, "paths": 7, "further_tops_looked_at": 6}}, "forms": [{"form": "A", "Cu": {"height_A": 0.49, "neighbours_A": {"Rh": [2.27, 2.3, 2.3, 2.39, 2.39, 2.46, 2.46, 2.62]}, "next_atom_beyond_those_A": 3.0, "Voronoi_volume_A3": 11.5, "from_the_nearest_Rh_site_A": 1.99, "Bader_charge_e": 0.14}, "over_the_lowest_form_eV": {"r²SCAN": 0.0}}, {"form": "B", "Cu": {"height_A": 0.36, "neighbours_A": {"Rh": [2.48, 2.48, 2.55, 2.58, 2.59, 2.65, 2.76, 2.82, 2.82, 2.83, 3.07]}, "next_atom_beyond_those_A": 3.3, "Voronoi_volume_A3": 14.4, "from_the_nearest_Rh_site_A": 0.38, "Bader_charge_e": 0.22}, "Rh_atom_farthest_off_a_site": {"height_A": 0.58, "neighbours_A": {"Rh": [2.3, 2.35, 2.4, 2.48, 2.53, 2.55, 2.69, 2.81], "Cu": [2.48]}, "next_atom_beyond_those_A": 3.17, "Voronoi_volume_A3": 12.3, "from_the_nearest_Rh_site_A": 1.86}, "Cu_to_that_A": 2.48, "host_atoms_well_off_their_sites": 1, "over_the_lowest_form_eV": {"r²SCAN": 0.89}}, {"form": "C", "Cu": {"height_A": 0.44, "neighbours_A": {"Rh": [2.5, 2.54, 2.55, 2.57, 2.62, 2.65, 2.65, 2.71, 2.71, 2.9]}, "next_atom_beyond_those_A": 3.35, "Voronoi_volume_A3": 14.3, "from_the_nearest_Rh_site_A": 0.16, "Bader_charge_e": 0.22}, "Rh_atom_farthest_off_a_site": {"height_A": 0.23, "neighbours_A": {"Rh": [2.32, 2.39, 2.42, 2.43, 2.5, 2.56, 2.56, 2.69]}, "next_atom_beyond_those_A": 3.02, "Voronoi_volume_A3": 12.8, "from_the_nearest_Rh_site_A": 1.78}, "Cu_to_that_A": 4.08, "host_atoms_well_off_their_sites": 1, "over_the_lowest_form_eV": {"r²SCAN": 1.05}}], "lowest_form_over_the_lowest_state_of_Cu_here_eV": {"r²SCAN": 1.76, "PBEsol": 1.88, "RPBE": 1.69}, "main_hops": [{"hop": 1, "between_forms": ["A", "A"], "atoms_that_move_A": [["Cu", 2.69]], "Cu_at_the_top": {"height_A": 0.2, "neighbours_A": {"Rh": [2.22, 2.26, 2.36, 2.37, 2.37]}, "next_atom_beyond_those_A": 2.97, "Voronoi_volume_A3": 13.4, "Bader_charge_e": 0.23}, "top_over_its_two_ends_eV": {"r²SCAN": [0.9, 0.9]}, "top_over_the_lowest_form_eV": {"r²SCAN": 0.9}}, {"hop": 2, "between_forms": ["A", "B"], "atoms_that_move_A": [["Rh", 1.95], ["Cu", 1.85]], "Cu_at_the_top": {"height_A": 0.12, "neighbours_A": {"Rh": [2.36, 2.37, 2.4, 2.49, 2.57, 2.61, 2.67, 2.94]}, "next_atom_beyond_those_A": 3.04, "Voronoi_volume_A3": 13.8, "Bader_charge_e": 0.22}, "top_over_its_two_ends_eV": {"r²SCAN": [1.02, 0.12]}, "top_over_the_lowest_form_eV": {"r²SCAN": 1.02}}, {"hop": 3, "between_forms": ["one that isn't listed", "C"], "atoms_that_move_A": [["Rh", 2.47], ["Rh", 2.12], ["Rh", 2.1]], "Rh_at_the_top": {"height_A": 2.3, "neighbours_A": {"Rh": [2.33, 2.38, 2.46, 2.46, 2.51, 2.66]}, "next_atom_beyond_those_A": 2.98, "Voronoi_volume_A3": 14.3, "Bader_charge_e": 0.04}, "top_over_the_lowest_form_eV": {"r²SCAN": 1.38}}, {"hop": 4, "between_forms": ["C", "B"], "atoms_that_move_A": [["Rh", 1.73], ["Rh", 1.6]], "Rh_at_the_top": {"height_A": 0.63, "neighbours_A": {"Rh": [2.3, 2.35, 2.35, 2.56, 2.61, 2.65, 2.89], "Cu": [2.44]}, "next_atom_beyond_those_A": 3.01, "Voronoi_volume_A3": 13.2, "Bader_charge_e": -0.04}, "top_over_its_two_ends_eV": {"r²SCAN": [0.35, 0.51]}, "top_over_the_lowest_form_eV": {"r²SCAN": 1.4}}], "lowest_route_along_[1-10]": {"hops_in_a_repeat": 1, "repeat_A": {"[1-10]": 2.69, "[11-1]": 0.0}, "highest_hop": 1, "migration_barrier_eV": {"r²SCAN": 0.9, "PBEsol": 0.95, "RPBE": 0.8}}, "lowest_route_along_[11-1]": {"hops_in_a_repeat": 8, "repeat_A": {"[1-10]": 5.38, "[11-1]": 6.58}, "highest_hop": 4, "migration_barrier_eV": {"r²SCAN": 1.4, "PBEsol": 1.52, "RPBE": 1.18}}}], "result": {"in the perfect crystal": {"carried_in_r²SCAN_by": "Cu in place of Rh, with one Rh vacancy", "activation_energy_eV": {"r²SCAN": 3.44, "PBEsol": 3.78, "RPBE": 3.21}}, "along [1-10]": {"carried_in_r²SCAN_by": "Cu in place of Rh, with one Rh vacancy", "activation_energy_eV": {"r²SCAN": 2.45, "PBEsol": 2.7, "RPBE": 2.23}}, "along [11-1]": {"carried_in_r²SCAN_by": "Cu in place of Rh, with one Rh vacancy", "activation_energy_eV": {"r²SCAN": 2.52, "PBEsol": 2.7, "RPBE": 2.3}}, "segregation_energy_eV_negative_if_bound": {"r²SCAN": -0.14, "PBEsol": -0.17, "RPBE": -0.12}, "easiest_top_over_the_lowest_state_in_the_perfect_crystal_eV": {"r²SCAN": 2.3, "PBEsol": 2.53, "RPBE": 2.11}, "easiest_direction_less_the_perfect_crystal_eV": {"r²SCAN": -0.99, "PBEsol": -1.09, "RPBE": -0.98}, "agreement": "The methods agree on the sign. In r²SCAN, PBEsol and RPBE the activation energy is lower along the boundary. They span 0.11 eV, or 10% of the largest.", "with_the_segregation_energy_counted": {"about": "That difference plus the segregation energy is the change in the activation energy of the flux of Cu, while it's dilute and in equilibrium with the perfect crystal. A strongly bound one soon fills its sites, and then gains less.", "easiest_direction_less_the_perfect_crystal_eV": {"r²SCAN": -1.14, "PBEsol": -1.25, "RPBE": -1.1}, "agreement": "The methods agree on the sign. In r²SCAN, PBEsol and RPBE that flux has a lower activation energy along the boundary. They span 0.15 eV, or 12% of the largest."}, "log10_rates": {"about": "The common logarithm of (kT/h) exp(−E/kT), per second, with that activation energy as E. The prefactor is assumed, and entropies and correlation are left out, so it may be off by a few powers of ten.", "at_100_C": {"easiest direction": {"r²SCAN": -20.2, "PBEsol": -23.6, "RPBE": -17.2, "spread": 6.4}, "perfect crystal": {"r²SCAN": -33.6, "PBEsol": -38.2, "RPBE": -30.5, "spread": 7.7}}, "at_400_C": {"easiest direction": {"r²SCAN": -5.2, "PBEsol": -7.1, "RPBE": -3.5, "spread": 3.6}, "perfect crystal": {"r²SCAN": -12.6, "PBEsol": -15.2, "RPBE": -10.9, "spread": 4.3}}}}, "structures": {"of": "Cu in place of Rh, with one Rh vacancy, at the boundary, relaxed in r²SCAN", "cell_A": [[5.3749, 6.5829, 0.0], [-5.3749, 6.5829, 0.0], [0.0, 0.0, 25.2378]], "boundary_at_z_A": 12.62, "symbols": "Rh Rh Rh Rh Rh Rh Rh Rh Rh Rh Rh Rh Rh Rh Rh Rh Rh Rh Rh Rh Rh Rh Rh Rh Rh Rh Rh Rh Rh Rh Rh Rh Rh Rh Rh Rh Rh Rh Rh Rh Rh Rh Rh Rh Rh Rh Rh Rh Rh Rh Rh Rh Rh Rh Rh Rh Rh Rh Rh Rh Rh Rh Rh Rh Rh Rh Rh Rh Rh Rh Rh Rh Rh Rh Rh Rh Rh Rh Rh Rh Rh Rh Rh Rh Rh Rh Rh Rh Rh Rh Rh Rh Rh Rh Rh Rh Rh Rh Rh Rh Rh Rh Rh Rh Rh Rh Rh Rh Rh Rh Rh Rh Rh Rh Rh Rh Rh Rh Rh Rh Rh Rh Rh Rh Rh Rh Cu", "lowest_form_A": [[-2.02, 8.16, 0.53], [-0.67, 12.62, 1.35], [-2.02, 10.4, 1.97], [-2.02, 7.1, 23.27], [-0.67, 9.33, 23.89], [-2.02, 11.45, 24.7], [0.67, 1.58, 0.53], [2.02, 6.04, 1.35], [0.67, 3.81, 1.97], [0.67, 0.52, 23.27], [2.02, 2.74, 23.89], [0.67, 4.87, 24.7], [0.67, 8.16, 0.53], [2.02, 12.62, 1.35], [0.67, 10.4, 1.97], [0.67, 7.1, 23.27], [2.02, 9.33, 23.89], [0.67, 11.45, 24.7], [3.36, 8.16, 0.53], [4.7, 12.62, 1.35], [3.36, 10.4, 1.97], [3.36, 7.1, 23.27], [4.7, 9.33, 23.89], [3.36, 11.45, 24.7], [-0.67, 8.23, 2.82], [-2.02, 12.61, 3.66], [-0.68, 10.42, 4.36], [-2.02, 8.24, 5.16], [-0.67, 12.62, 5.98], [-2.02, 10.42, 6.69], [-0.68, 8.24, 7.48], [-2.01, 12.63, 8.33], [-2.02, 8.25, 9.82], [-0.66, 12.71, 10.69], [-1.99, 10.46, 11.2], [-0.67, 8.34, 12.08], [-0.68, 11.55, 13.12], [-2.03, 7.08, 13.88], [-0.67, 9.31, 14.58], [-2.03, 11.48, 15.39], [-0.68, 7.1, 16.2], [-2.02, 9.3, 16.93], [-0.68, 11.49, 17.73], [-2.02, 7.1, 18.54], [-0.67, 9.31, 19.27], [-2.02, 11.5, 20.07], [-0.67, 7.11, 20.88], [-2.02, 9.3, 21.59], [-0.67, 11.51, 22.41], [2.01, 1.64, 2.82], [0.67, 6.02, 3.65], [2.01, 3.84, 4.34], [0.67, 1.65, 5.16], [2.02, 6.04, 5.98], [0.67, 3.84, 6.68], [2.01, 1.66, 7.48], [0.67, 6.04, 8.31], [1.98, 3.86, 9.04], [0.67, 1.7, 9.83], [1.99, 6.07, 10.66], [1.99, 1.87, 12.07], [1.97, 4.91, 13.06], [0.67, 0.52, 13.89], [2.02, 2.72, 14.59], [0.67, 4.89, 15.38], [2.01, 0.52, 16.22], [0.67, 2.72, 16.94], [2.01, 4.91, 17.74], [0.67, 0.52, 18.54], [2.02, 2.72, 19.27], [0.67, 4.92, 20.07], [2.01, 0.53, 20.88], [0.67, 2.72, 21.59], [2.01, 4.93, 22.41], [2.02, 8.23, 2.82], [0.67, 12.6, 3.66], [2.02, 10.42, 4.36], [0.67, 8.24, 5.16], [2.01, 12.63, 5.98], [0.68, 10.43, 6.69], [2.01, 8.24, 7.48], [0.67, 12.64, 8.32], [2.03, 10.46, 8.97], [0.66, 8.24, 9.8], [2.01, 12.71, 10.69], [0.66, 10.46, 11.22], [2.0, 8.33, 12.08], [2.01, 11.55, 13.13], [0.67, 7.06, 13.9], [2.01, 9.31, 14.58], [0.67, 11.49, 15.41], [2.02, 7.1, 16.21], [0.67, 9.3, 16.93], [2.02, 11.49, 17.73], [0.67, 7.1, 18.53], [2.01, 9.31, 19.27], [0.67, 11.5, 20.07], [2.02, 7.11, 20.88], [0.67, 9.3, 21.59], [2.02, 11.51, 22.41], [4.7, 8.23, 2.82], [3.36, 12.61, 3.65], [4.7, 10.42, 4.34], [3.36, 8.23, 5.16], [4.7, 12.63, 5.97], [3.37, 10.43, 6.68], [4.71, 8.24, 7.48], [3.36, 12.64, 8.31], [4.72, 10.44, 9.03], [3.37, 8.25, 9.82], [4.72, 12.64, 10.67], [3.34, 10.43, 11.25], [4.72, 8.42, 12.07], [4.74, 11.5, 13.07], [3.36, 7.09, 13.9], [4.7, 9.3, 14.58], [3.37, 11.48, 15.39], [4.7, 7.11, 16.22], [3.36, 9.3, 16.94], [4.7, 11.49, 17.74], [3.36, 7.1, 18.54], [4.7, 9.31, 19.27], [3.36, 11.5, 20.07], [4.7, 7.11, 20.88], [3.36, 9.3, 21.59], [4.7, 11.51, 22.42], [-0.67, 10.44, 8.96]], "top_of_the_easiest_route_A": [[-2.02, 8.16, 0.53], [-0.67, 12.62, 1.35], [-2.02, 10.4, 1.97], [-2.02, 7.1, 23.27], [-0.67, 9.33, 23.89], [-2.02, 11.45, 24.7], [0.67, 1.58, 0.53], [2.02, 6.04, 1.35], [0.67, 3.81, 1.97], [0.67, 0.52, 23.27], [2.02, 2.74, 23.89], [0.67, 4.87, 24.7], [0.67, 8.16, 0.53], [2.02, 12.62, 1.35], [0.67, 10.4, 1.97], [0.67, 7.1, 23.27], [2.02, 9.33, 23.89], [0.67, 11.45, 24.7], [3.36, 8.16, 0.53], [4.7, 12.62, 1.35], [3.36, 10.4, 1.97], [3.36, 7.1, 23.27], [4.7, 9.33, 23.89], [3.36, 11.45, 24.7], [-0.67, 8.23, 2.82], [-2.01, 12.6, 3.65], [-0.66, 10.42, 4.35], [-2.0, 8.23, 5.16], [-0.66, 12.62, 5.97], [-2.0, 10.42, 6.7], [-0.65, 8.23, 7.5], [-1.99, 12.61, 8.3], [-0.64, 10.44, 9.02], [-1.98, 8.23, 9.81], [-2.02, 10.41, 11.26], [-0.65, 8.32, 12.09], [-0.85, 11.48, 13.2], [-1.98, 7.12, 13.97], [-0.69, 9.32, 14.61], [-2.06, 11.5, 15.45], [-0.69, 7.13, 16.26], [-2.05, 9.31, 16.95], [-0.69, 11.51, 17.75], [-2.04, 7.11, 18.55], [-0.69, 9.32, 19.28], [-2.03, 11.51, 20.07], [-0.69, 7.12, 20.88], [-2.02, 9.31, 21.59], [-0.68, 11.52, 22.42], [2.02, 1.65, 2.82], [0.68, 6.02, 3.66], [2.02, 3.83, 4.35], [0.68, 1.64, 5.16], [2.03, 6.03, 5.96], [0.68, 3.84, 6.69], [2.03, 1.64, 7.48], [0.69, 6.04, 8.3], [2.03, 3.84, 9.0], [0.69, 1.62, 9.83], [2.03, 6.05, 10.66], [0.66, 3.78, 11.29], [2.04, 1.73, 12.13], [1.94, 4.99, 13.14], [1.97, 2.73, 14.59], [0.63, 4.92, 15.43], [1.98, 0.53, 16.18], [0.65, 2.71, 16.92], [1.99, 4.93, 17.76], [0.66, 0.53, 18.54], [2.0, 2.73, 19.27], [0.65, 4.93, 20.07], [2.0, 0.53, 20.89], [0.66, 2.72, 21.59], [2.01, 4.94, 22.41], [2.02, 8.23, 2.82], [0.68, 12.6, 3.65], [2.02, 10.41, 4.34], [0.69, 8.23, 5.16], [2.03, 12.62, 5.95], [0.69, 10.41, 6.68], [2.04, 8.22, 7.51], [0.7, 12.61, 8.29], [2.04, 10.43, 9.03], [0.7, 8.24, 9.84], [2.07, 12.62, 10.59], [0.74, 10.48, 11.42], [2.04, 8.29, 12.1], [1.32, 12.62, 13.03], [0.66, 7.11, 13.96], [2.0, 9.35, 14.57], [0.65, 11.53, 15.38], [2.0, 7.14, 16.25], [0.66, 9.32, 16.94], [1.99, 11.51, 17.74], [0.66, 7.12, 18.56], [2.0, 9.32, 19.27], [0.66, 11.51, 20.08], [2.01, 7.12, 20.88], [0.66, 9.3, 21.59], [2.01, 11.52, 22.42], [4.71, 8.23, 2.82], [3.37, 12.6, 3.65], [4.71, 10.41, 4.35], [3.37, 8.22, 5.17], [4.73, 12.63, 5.96], [3.37, 10.41, 6.69], [4.72, 8.22, 7.5], [3.39, 12.62, 8.27], [4.71, 10.42, 9.02], [3.41, 8.2, 9.85], [4.72, 12.64, 10.67], [3.35, 10.4, 11.36], [4.81, 8.18, 12.2], [4.67, 11.57, 13.15], [3.34, 7.09, 13.96], [4.69, 9.32, 14.59], [3.3, 11.5, 15.38], [4.7, 7.12, 16.2], [3.34, 9.32, 16.92], [4.67, 11.5, 17.75], [3.35, 7.12, 18.55], [4.69, 9.31, 19.27], [3.34, 11.51, 20.08], [4.7, 7.12, 20.89], [3.35, 9.31, 21.59], [4.7, 11.52, 22.41], [-0.63, 12.62, 10.68]]}, "run_times": ["search for forms and paths on the learned potential PET-MAD, 25 runs (107 to 129 atoms): 2 to 1,201 s each on 8 vCPUs (AMD EPYC, AMD EPYC 9755, Intel Xeon).", "search for forms and paths on the learned potential PET-MAD, 3 runs (127 to 129 atoms): 56 to 5,425 s each on 16 vCPUs (AMD EPYC, AMD EPYC 9755, Intel Xeon).", "force constants on the learned potential PET-MAD, from which DFT's optimiser starts, 27 runs (127 to 129 atoms): 37 to 200 s each on 8 vCPUs (AMD EPYC, AMD EPYC 9755, Intel Xeon).", "r²SCAN relaxations of forms, paths and saddles in the DFT code, 32 runs (127 to 129 atoms): 12 to 136 s each on one H100.", "r²SCAN single point, with a search for lower electronic states, in the DFT code, 32 runs (107 to 129 atoms): 35 to 69 s each on one H100.", "PBEsol stresses of the perfect crystal, for its lattice, in the DFT code (1 atoms): 6 s on 16 vCPUs (AMD EPYC).", "PBEsol single point, with a search for lower electronic states, in the DFT code, 10 runs (127 to 129 atoms): 21 to 29 s each on one H100.", "RPBE stresses of the perfect crystal, for its lattice, in the DFT code (1 atoms): 5 s on 16 vCPUs (AMD EPYC).", "RPBE single point, with a search for lower electronic states, in the DFT code, 10 runs (127 to 129 atoms): 22 to 27 s each on one H100.", "r²SCAN single point, with a search for lower electronic states, in the DFT code, 2 runs (108 to 128 atoms): 39 to 41 s each on one H200.", "PBEsol single point, with a search for lower electronic states, in the DFT code (128 atoms): 24 s on one H200.", "RPBE single point, with a search for lower electronic states, in the DFT code (128 atoms): 21 s on one H200.", "r²SCAN relaxations of forms, paths and saddles in the DFT code, 6 runs (107 to 108 atoms): 240 to 725 s each on 8 vCPUs (AMD EPYC, Intel Xeon).", "PBEsol single point, with a search for lower electronic states, in the DFT code, 5 runs (107 to 108 atoms): 139 to 588 s each on 8 vCPUs (AMD EPYC, AMD EPYC 9755, Intel Xeon).", "RPBE single point, with a search for lower electronic states, in the DFT code, 5 runs (107 to 108 atoms): 259 to 729 s each on 8 vCPUs (AMD EPYC, AMD EPYC 9755, Intel Xeon)."]}